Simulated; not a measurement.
{"material": "P6₃mc CuI(11-20) on Fm-3m LuN(100)", "family": "junctions of semiconductors and insulators", "design": {"substrate": "LuN", "film": "CuI P6_3mc", "fit": 1}, "method": "One abrupt interface between two stoichiometric slabs in vacuum, at 0 K, with the film strained to the substrate. Indices are on the axes of each space group's standard setting. Each crystal was relaxed beforehand in r²SCAN+rVV10 in VASP. The learned potential PET-MAD ranked its faces and endings, and with D3 chose the arrangement, and but for magnetic metals and some other magnets set the film's thinning and inner displacements and each slab's far face, which DFT holds as they are. r²SCAN+rVV10 in our DFT code (PAW, 480 eV, dipole correction) relaxed up to 6 Å on each side of the interface, and the same atoms of each slab alone, for up to three pairs of endings. The values are those of the pair with the highest work of separation less the cost of its two cuts, which is the potential's less what the bare slabs gain in DFT. Band edges are those of the unstrained bulk crystals in HSE06, plus any spin–orbit shift from r²SCAN in VASP, lined up by the atoms' potentials in each slab's middle, and followed to the interface along any field there.", "check_against_measurements": {"summary": "The valence offsets were compared with published measurements on 103 pairs, whatever face was measured, and the conduction offsets on 40, many of them derived from measured gaps. They were 0.91 and 0.93 eV off (root mean square). Half of the valence offsets were within 0.38 eV, but 19 missed by over 1 eV, and the worst by 3.9 eV. Sorted afterwards, those with a face that is said to be made neutral by a partly filled plane, or with a warning of a field, did no better than predicting no change, and those with a gap of over 6 eV were about 1.2 eV off. The work and the dipole are unchecked. About a fifth of the library was added after this comparison: most of its magnets, ordered alloys and semimetals, every crystal of over 24 atoms, and those with Pr, Nd or a noble gas.", "properties": {"valence offset": {"bar": "missed, with a mean error in a change of 0.92 eV, against a bar of 0.35 and 1.76 for predicting no change", "least_change_taken_as_resolved": "0.95 eV"}, "conduction offset": {"bar": "missed, with a mean error in a change of 0.70 eV, against a bar of 0.35 and 1.42 for predicting no change", "least_change_taken_as_resolved": "0.95 eV"}}}, "known_limit": "Where our DFT code holds a lanthanide's 4f shell in the core, it uses pslibrary's PAW files with an added f projector. That projector was set by agreement with VASP, so a repeat in VASP isn't wholly independent.", "warnings": ["The 4f electrons of Lu are held in the core, as for a trivalent atom, by pslibrary's PAW files with an added f projector that was set by agreement with VASP.", "Nothing tests how far the two crystals would react in time, or whether this interface could be grown. Other faces, endings or oxygen contents can give very different values."], "caution": "Some of these results are doubtful; see the notes after them.", "substrate": {"formula": "LuN", "space_group": "Fm-3m", "lattice_lengths_A": [4.716, 4.716, 4.716], "face": "(100)", "cells_in_the_ending": 1, "outer_planes_before_relaxing": "LuN, LuN at 2.4 Å", "on_the_relaxed_bare_face": "each element's outermost atom lies at a depth of 0.0 Å for Lu and 0.0 Å for N", "hse06_gap_eV": 1.06, "r2scan_rvv10_gap_without_spin_orbit_coupling_eV": 0.58, "spin_orbit_coupling_included": true, "bare_ionisation_energy_eV": 3.94, "bare_electron_affinity_eV": 2.88}, "film": {"formula": "CuI", "space_group": "P6_3mc", "lattice_lengths_A": [4.216, 4.216, 6.964], "face": "(11-20)", "cells_in_the_ending": 1, "outer_planes_before_relaxing": "Cu₂I₂, Cu₂I₂ at 2.1 Å", "on_the_relaxed_bare_face": "each element's outermost atom lies at a depth of 0.0 Å for I and 1.1 Å for Cu", "note": "The lattice lengths are the unstrained crystal's, and the bare levels the strained film's.", "hse06_gap_eV": 2.59, "r2scan_rvv10_gap_without_spin_orbit_coupling_eV": 1.72, "spin_orbit_coupling_included": true, "bare_ionisation_energy_eV": 5.34, "bare_electron_affinity_eV": 2.75}, "fit": "2 cells of CuI(11-20) on 9 of LuN(100), with [1-10-1] along [011], in 100.1 Å² and 252 atoms; the film is strained by +1.6% and −3.1% in the plane and +1.2% along its normal", "values": {"valence_offset_eV": -0.33, "conduction_offset_eV": 1.2, "work_of_separation_J_per_m2": 0.6, "shortest_distance_across_A": 1.9, "interface_dipole_eV": 1.06, "alignment": "straddling (type I), with the lower conduction edge in LuN and the higher valence edge in LuN"}, "standard_errors": {}, "definitions": {"valence_offset_eV": "The film's valence edge less the substrate's.", "conduction_offset_eV": "The film's conduction edge less the substrate's.", "work_of_separation_J_per_m2": "The energy to part the interface into two relaxed slabs, with the film still strained.", "shortest_distance_across_A": "The shortest distance between an atom of the substrate and one of the film.", "interface_dipole_eV": "How far joining raises the film's levels against the substrate's, from where a common vacuum level puts them."}, "search": ["the learned potential PET-MAD, with D3's dispersion, relaxed 32 placings, and has a work of separation of 0.70 J/m² for this one", "LuN ends, before relaxing and in one cell of its face, in LuN, LuN at 2.4 Å", "CuI ends, before relaxing and in one cell of its face, in Cu₂I₂, Cu₂I₂ at 2.1 Å"], "other_endings": [], "bonding": "shortest distance across 1.90 Å (Cu–N, the film's atom first); contacts within 1.17 times their covalent radii and 0.7 Å of both atoms' shortest: Cu–N 2.0 per nm² at 1.90–1.91 Å, I–Lu 4.0 per nm² at 3.17–3.42 Å, Cu–Lu 1.0 per nm² at 3.55 Å", "structure": {"cell_A": [[10.004, 0.0, 0.0], [0.0, 10.004, 0.0], [0.0, 0.0, 56.0]], "symbols": "Lu N Lu N Lu N Lu N Lu N Lu N Lu N Lu N Lu N Lu N Lu N Lu N Lu N Lu N Lu N Lu N Lu N Lu N Lu N Lu N Lu N Lu N Lu N Lu N Lu N Lu N Lu N Lu N Lu N Lu N Lu N Lu N Lu N Lu N Lu N Lu N Lu N Lu N Lu N Lu N Lu N Lu N Lu N Lu N Lu N Lu N Lu N Lu N Lu N Lu N Lu N Lu N Lu N Lu N Lu N Lu N Lu N Lu N Lu N Lu N Lu N Lu N Lu N Lu N Lu N Lu N Lu N Lu N Lu N Lu N Lu N Lu N Lu N Lu N Lu N Lu N Lu N Lu N Lu N Lu N Lu N Lu N Lu N Lu N Lu N Lu N Lu N Lu N Lu N Lu N Cu Cu I I Cu Cu I I Cu Cu I I Cu Cu I I Cu Cu I I Cu Cu I I Cu Cu I I Cu Cu I I Cu Cu I I Cu Cu I I Cu Cu I I Cu Cu I I Cu Cu I I Cu Cu I I Cu Cu I I Cu Cu I I Cu Cu I I Cu Cu I I", "substrate_atoms": 180, "positions_from_the_learned_potential_A": [[1.67, 1.67, 7.41], [3.34, 3.34, 7.41], [0.0, 10.0, 9.71], [1.67, 1.67, 9.69], [1.67, 1.67, 12.05], [3.33, 0.0, 12.05], [0.0, 0.0, 14.41], [1.67, 1.67, 14.41], [1.67, 1.67, 16.77], [0.0, 0.0, 16.77], [0.0, 0.0, 19.12], [1.67, 1.67, 19.12], [1.67, 1.67, 21.48], [0.0, 0.0, 21.48], [0.0, 0.0, 23.84], [1.67, 1.67, 23.84], [1.67, 1.66, 26.22], [0.01, 0.01, 26.22], [9.91, 10.0, 28.52], [1.66, 1.68, 28.62], [1.67, 5.0, 7.41], [3.34, 6.67, 7.41], [0.0, 3.33, 9.71], [1.67, 5.0, 9.69], [1.67, 5.0, 12.05], [3.33, 3.33, 12.05], [0.0, 3.33, 14.41], [1.67, 5.0, 14.41], [1.67, 5.0, 16.77], [0.0, 3.33, 16.77], [0.0, 3.33, 19.12], [1.67, 5.0, 19.12], [1.67, 5.0, 21.48], [0.0, 3.33, 21.48], [0.0, 3.33, 23.84], [1.67, 5.0, 23.84], [1.67, 4.99, 26.2], [0.01, 3.33, 26.22], [9.97, 3.37, 28.55], [1.66, 5.01, 28.47], [1.67, 8.34, 7.41], [3.34, 0.0, 7.41], [0.0, 6.67, 9.71], [1.67, 8.34, 9.69], [1.67, 8.34, 12.05], [3.33, 6.67, 12.05], [0.0, 6.67, 14.41], [1.67, 8.34, 14.41], [1.67, 8.34, 16.77], [0.0, 6.67, 16.77], [0.0, 6.67, 19.12], [1.67, 8.34, 19.12], [1.67, 8.34, 21.48], [0.0, 6.67, 21.48], [0.0, 6.67, 23.84], [1.67, 8.34, 23.84], [1.67, 8.34, 26.2], [0.0, 6.67, 26.2], [9.97, 6.64, 28.49], [1.67, 8.31, 28.47], [5.0, 1.67, 7.41], [6.67, 3.34, 7.41], [3.34, 10.0, 9.71], [5.0, 1.67, 9.69], [5.0, 1.67, 12.05], [6.67, 0.0, 12.05], [3.33, 0.0, 14.41], [5.0, 1.67, 14.41], [5.0, 1.67, 16.77], [3.33, 0.0, 16.77], [3.33, 0.0, 19.12], [5.0, 1.67, 19.12], [5.0, 1.67, 21.48], [3.33, 0.0, 21.48], [3.33, 0.0, 23.84], [5.0, 1.67, 23.84], [5.0, 1.67, 26.18], [3.33, 0.01, 26.2], [3.44, 9.99, 28.51], [5.02, 1.66, 28.43], [5.0, 5.0, 7.41], [6.67, 6.67, 7.41], [3.34, 3.33, 9.71], [5.0, 5.0, 9.69], [5.0, 5.0, 12.05], [6.67, 3.33, 12.05], [3.33, 3.33, 14.41], [5.0, 5.0, 14.41], [5.0, 5.0, 16.77], [3.33, 3.33, 16.77], [3.33, 3.33, 19.12], [5.0, 5.0, 19.12], [5.0, 5.0, 21.48], [3.33, 3.33, 21.48], [3.33, 3.33, 23.84], [5.0, 5.0, 23.84], [5.0, 4.99, 26.17], [3.33, 3.33, 26.21], [3.37, 3.38, 28.54], [5.02, 5.03, 28.41], [5.0, 8.34, 7.41], [6.67, 0.0, 7.41], [3.34, 6.67, 9.71], [5.0, 8.34, 9.69], [5.0, 8.34, 12.05], [6.67, 6.67, 12.05], [3.33, 6.67, 14.41], [5.0, 8.34, 14.41], [5.0, 8.34, 16.77], [3.33, 6.67, 16.77], [3.33, 6.67, 19.12], [5.0, 8.34, 19.12], [5.0, 8.34, 21.48], [3.33, 6.67, 21.48], [3.33, 6.67, 23.84], [5.0, 8.34, 23.84], [5.0, 8.33, 26.17], [3.33, 6.67, 26.2], [3.37, 6.63, 28.49], [5.02, 8.32, 28.42], [8.34, 1.67, 7.41], [0.0, 3.34, 7.41], [6.67, 10.0, 9.71], [8.34, 1.67, 9.69], [8.34, 1.67, 12.05], [10.0, 0.0, 12.05], [6.67, 0.0, 14.41], [8.34, 1.67, 14.41], [8.34, 1.67, 16.77], [6.67, 0.0, 16.77], [6.67, 0.0, 19.12], [8.34, 1.67, 19.12], [8.34, 1.67, 21.48], [6.67, 0.0, 21.48], [6.67, 0.0, 23.84], [8.34, 1.67, 23.84], [8.34, 1.67, 26.19], [6.67, 0.01, 26.19], [6.67, 10.0, 28.48], [8.33, 1.67, 28.47], [8.34, 5.0, 7.41], [0.0, 6.67, 7.41], [6.67, 3.33, 9.71], [8.34, 5.0, 9.69], [8.34, 5.0, 12.05], [10.0, 3.33, 12.05], [6.67, 3.33, 14.41], [8.34, 5.0, 14.41], [8.34, 5.0, 16.77], [6.67, 3.33, 16.77], [6.67, 3.33, 19.12], [8.34, 5.0, 19.12], [8.34, 5.0, 21.48], [6.67, 3.33, 21.48], [6.67, 3.33, 23.84], [8.34, 5.0, 23.84], [8.33, 4.99, 26.17], [6.67, 3.33, 26.2], [6.66, 3.33, 28.52], [8.32, 5.02, 28.39], [8.34, 8.34, 7.41], [0.0, 0.0, 7.41], [6.67, 6.67, 9.71], [8.34, 8.34, 9.69], [8.34, 8.34, 12.05], [10.0, 6.67, 12.05], [6.67, 6.67, 14.41], [8.34, 8.34, 14.41], [8.34, 8.34, 16.77], [6.67, 6.67, 16.77], [6.67, 6.67, 19.12], [8.34, 8.34, 19.12], [8.34, 8.34, 21.48], [6.67, 6.67, 21.48], [6.67, 6.67, 23.84], [8.34, 8.34, 23.84], [8.34, 8.33, 26.17], [6.67, 6.67, 26.17], [6.67, 6.67, 28.45], [8.31, 8.33, 28.41], [6.41, 3.26, 47.45], [3.22, 1.47, 47.46], [3.48, 9.23, 48.58], [4.19, 3.55, 48.59], [4.5, 4.91, 46.47], [4.87, 9.55, 46.47], [1.0, 2.0, 46.29], [6.96, 1.04, 46.28], [6.8, 2.65, 44.3], [2.61, 1.84, 44.29], [3.63, 9.48, 44.18], [4.43, 3.67, 44.18], [4.33, 5.18, 42.08], [5.14, 9.38, 42.08], [1.17, 2.0, 42.08], [6.96, 1.21, 42.08], [6.83, 2.68, 39.95], [2.64, 1.87, 39.95], [3.67, 9.51, 39.95], [4.46, 3.72, 39.95], [4.33, 5.18, 37.81], [5.14, 9.38, 37.81], [1.17, 2.0, 37.81], [6.96, 1.21, 37.81], [6.8, 2.72, 35.72], [2.6, 1.88, 35.63], [3.63, 9.49, 35.72], [4.42, 3.73, 35.68], [4.23, 5.23, 33.58], [5.2, 9.31, 33.72], [1.25, 1.98, 33.36], [6.95, 1.18, 33.62], [6.65, 3.04, 31.9], [1.87, 1.44, 30.51], [3.64, 9.59, 31.58], [4.26, 3.61, 31.53], [1.41, 8.26, 47.45], [8.23, 6.47, 47.46], [8.49, 4.23, 48.58], [9.19, 8.55, 48.59], [9.51, 9.92, 46.47], [9.87, 4.55, 46.47], [6.0, 7.01, 46.29], [1.96, 6.04, 46.28], [1.8, 7.65, 44.3], [7.61, 6.84, 44.29], [8.63, 4.47, 44.18], [9.43, 8.67, 44.18], [9.33, 0.18, 42.08], [0.13, 4.37, 42.08], [6.17, 7.0, 42.08], [1.96, 6.22, 42.08], [1.83, 7.68, 39.95], [7.64, 6.88, 39.95], [8.67, 4.5, 39.95], [9.46, 8.72, 39.95], [9.33, 0.18, 37.81], [0.13, 4.37, 37.81], [6.17, 7.0, 37.81], [1.96, 6.22, 37.81], [1.83, 7.61, 35.64], [7.6, 6.86, 35.66], [8.67, 4.49, 35.7], [9.46, 8.67, 35.74], [9.39, 0.34, 33.82], [0.36, 4.36, 33.77], [6.19, 6.95, 33.46], [1.93, 6.32, 33.43], [1.65, 8.53, 30.36], [8.15, 6.69, 31.78], [8.81, 4.27, 31.56], [9.42, 8.87, 31.61]], "relaxed_positions_A": [[1.67, 1.67, 7.41], [3.34, 3.34, 7.41], [0.0, 10.0, 9.71], [1.67, 1.67, 9.69], [1.67, 1.67, 12.05], [3.33, 0.0, 12.05], [0.0, 0.0, 14.41], [1.67, 1.67, 14.41], [1.67, 1.67, 16.77], [0.0, 0.0, 16.77], [0.0, 0.0, 19.12], [1.67, 1.67, 19.12], [1.67, 1.67, 21.48], [0.0, 0.0, 21.48], [0.0, 0.0, 23.84], [1.67, 1.67, 23.84], [1.67, 1.67, 26.21], [0.02, 0.01, 26.23], [9.91, 10.01, 28.51], [1.66, 1.68, 28.64], [1.67, 5.0, 7.41], [3.34, 6.67, 7.41], [0.0, 3.33, 9.71], [1.67, 5.0, 9.69], [1.67, 5.0, 12.05], [3.33, 3.33, 12.05], [0.0, 3.33, 14.41], [1.67, 5.0, 14.41], [1.67, 5.0, 16.77], [0.0, 3.33, 16.77], [0.0, 3.33, 19.12], [1.67, 5.0, 19.12], [1.67, 5.0, 21.48], [0.0, 3.33, 21.48], [0.0, 3.33, 23.84], [1.67, 5.0, 23.84], [1.67, 5.0, 26.2], [0.01, 3.32, 26.22], [9.97, 3.38, 28.54], [1.67, 5.0, 28.46], [1.67, 8.34, 7.41], [3.34, 0.0, 7.41], [0.0, 6.67, 9.71], [1.67, 8.34, 9.69], [1.67, 8.34, 12.05], [3.33, 6.67, 12.05], [0.0, 6.67, 14.41], [1.67, 8.34, 14.41], [1.67, 8.34, 16.77], [0.0, 6.67, 16.77], [0.0, 6.67, 19.12], [1.67, 8.34, 19.12], [1.67, 8.34, 21.48], [0.0, 6.67, 21.48], [0.0, 6.67, 23.84], [1.67, 8.34, 23.84], [1.67, 8.34, 26.2], [0.01, 6.68, 26.2], [9.97, 6.65, 28.49], [1.67, 8.31, 28.49], [5.0, 1.67, 7.41], [6.67, 3.34, 7.41], [3.34, 10.0, 9.71], [5.0, 1.67, 9.69], [5.0, 1.67, 12.05], [6.67, 0.0, 12.05], [3.33, 0.0, 14.41], [5.0, 1.67, 14.41], [5.0, 1.67, 16.77], [3.33, 0.0, 16.77], [3.33, 0.0, 19.12], [5.0, 1.67, 19.12], [5.0, 1.67, 21.48], [3.33, 0.0, 21.48], [3.33, 0.0, 23.84], [5.0, 1.67, 23.84], [5.0, 1.68, 26.19], [3.32, 0.01, 26.21], [3.45, 9.99, 28.51], [5.02, 1.66, 28.43], [5.0, 5.0, 7.41], [6.67, 6.67, 7.41], [3.34, 3.33, 9.71], [5.0, 5.0, 9.69], [5.0, 5.0, 12.05], [6.67, 3.33, 12.05], [3.33, 3.33, 14.41], [5.0, 5.0, 14.41], [5.0, 5.0, 16.77], [3.33, 3.33, 16.77], [3.33, 3.33, 19.12], [5.0, 5.0, 19.12], [5.0, 5.0, 21.48], [3.33, 3.33, 21.48], [3.33, 3.33, 23.84], [5.0, 5.0, 23.84], [5.01, 5.0, 26.18], [3.32, 3.32, 26.21], [3.38, 3.38, 28.54], [5.01, 5.02, 28.41], [5.0, 8.34, 7.41], [6.67, 0.0, 7.41], [3.34, 6.67, 9.71], [5.0, 8.34, 9.69], [5.0, 8.34, 12.05], [6.67, 6.67, 12.05], [3.33, 6.67, 14.41], [5.0, 8.34, 14.41], [5.0, 8.34, 16.77], [3.33, 6.67, 16.77], [3.33, 6.67, 19.12], [5.0, 8.34, 19.12], [5.0, 8.34, 21.48], [3.33, 6.67, 21.48], [3.33, 6.67, 23.84], [5.0, 8.34, 23.84], [5.01, 8.33, 26.17], [3.33, 6.67, 26.21], [3.37, 6.64, 28.49], [5.02, 8.33, 28.42], [8.34, 1.67, 7.41], [0.0, 3.34, 7.41], [6.67, 10.0, 9.71], [8.34, 1.67, 9.69], [8.34, 1.67, 12.05], [10.0, 0.0, 12.05], [6.67, 0.0, 14.41], [8.34, 1.67, 14.41], [8.34, 1.67, 16.77], [6.67, 0.0, 16.77], [6.67, 0.0, 19.12], [8.34, 1.67, 19.12], [8.34, 1.67, 21.48], [6.67, 0.0, 21.48], [6.67, 0.0, 23.84], [8.34, 1.67, 23.84], [8.33, 1.68, 26.19], [6.67, 0.0, 26.19], [6.67, 10.0, 28.48], [8.33, 1.67, 28.46], [8.34, 5.0, 7.41], [0.0, 6.67, 7.41], [6.67, 3.33, 9.71], [8.34, 5.0, 9.69], [8.34, 5.0, 12.05], [10.0, 3.33, 12.05], [6.67, 3.33, 14.41], [8.34, 5.0, 14.41], [8.34, 5.0, 16.77], [6.67, 3.33, 16.77], [6.67, 3.33, 19.12], [8.34, 5.0, 19.12], [8.34, 5.0, 21.48], [6.67, 3.33, 21.48], [6.67, 3.33, 23.84], [8.34, 5.0, 23.84], [8.33, 5.0, 26.18], [6.67, 3.33, 26.19], [6.66, 3.34, 28.51], [8.33, 5.02, 28.4], [8.34, 8.34, 7.41], [0.0, 0.0, 7.41], [6.67, 6.67, 9.71], [8.34, 8.34, 9.69], [8.34, 8.34, 12.05], [10.0, 6.67, 12.05], [6.67, 6.67, 14.41], [8.34, 8.34, 14.41], [8.34, 8.34, 16.77], [6.67, 6.67, 16.77], [6.67, 6.67, 19.12], [8.34, 8.34, 19.12], [8.34, 8.34, 21.48], [6.67, 6.67, 21.48], [6.67, 6.67, 23.84], [8.34, 8.34, 23.84], [8.33, 8.34, 26.17], [6.67, 6.67, 26.18], [6.67, 6.67, 28.46], [8.32, 8.33, 28.41], [6.41, 3.25, 47.53], [3.22, 1.46, 47.54], [3.48, 9.22, 48.66], [4.18, 3.54, 48.67], [4.5, 4.91, 46.55], [4.86, 9.54, 46.55], [0.99, 2.0, 46.36], [6.95, 1.03, 46.36], [6.79, 2.64, 44.38], [2.6, 1.83, 44.37], [3.62, 9.47, 44.26], [4.42, 3.66, 44.26], [4.32, 5.17, 42.16], [5.13, 9.37, 42.16], [1.16, 1.99, 42.16], [6.95, 1.21, 42.16], [6.82, 2.67, 40.02], [2.63, 1.87, 40.02], [3.66, 9.5, 40.03], [4.45, 3.71, 40.03], [4.32, 5.17, 37.89], [5.13, 9.37, 37.89], [1.16, 1.99, 37.89], [6.95, 1.21, 37.89], [6.79, 2.7, 35.78], [2.6, 1.87, 35.7], [3.62, 9.48, 35.81], [4.42, 3.72, 35.76], [4.23, 5.17, 33.61], [5.15, 9.35, 33.77], [1.24, 1.97, 33.48], [6.96, 1.16, 33.7], [6.66, 3.09, 32.05], [1.89, 1.41, 30.51], [3.6, 9.58, 31.65], [4.26, 3.55, 31.61], [1.4, 8.25, 47.53], [8.22, 6.46, 47.54], [8.48, 4.22, 48.66], [9.18, 8.54, 48.67], [9.5, 9.91, 46.55], [9.86, 4.54, 46.55], [6.0, 7.0, 46.36], [1.95, 6.04, 46.36], [1.79, 7.65, 44.38], [7.6, 6.84, 44.37], [8.62, 4.47, 44.26], [9.42, 8.67, 44.26], [9.32, 0.17, 42.16], [0.13, 4.37, 42.16], [6.16, 7.0, 42.16], [1.95, 6.21, 42.16], [1.82, 7.68, 40.02], [7.63, 6.87, 40.02], [8.66, 4.49, 40.03], [9.45, 8.71, 40.03], [9.32, 0.17, 37.89], [0.13, 4.37, 37.89], [6.16, 7.0, 37.89], [1.95, 6.21, 37.89], [1.82, 7.6, 35.7], [7.59, 6.86, 35.72], [8.65, 4.49, 35.78], [9.45, 8.66, 35.82], [9.4, 0.28, 33.85], [0.27, 4.34, 33.79], [6.13, 6.96, 33.56], [1.91, 6.28, 33.52], [1.61, 8.55, 30.38], [8.19, 6.7, 32.06], [8.79, 4.32, 31.61], [9.4, 8.85, 31.67]], "largest_force_eV_per_A": 0.027}, "notes_on_the_results": {"warnings": ["The joined cell has rearranged, moving an atom of Cu in CuI by 1.4 Å, and another search could end elsewhere.", "Alone, the slab of CuI has rearranged, moving an atom of Cu by 1.2 Å. Its bare levels are that slab's, and the work is measured against it."]}, "run_times": ["structure search with the learned potential PET-MAD and D3 (252 atoms): 323 s on 16 vCPUs (Intel Xeon).", "r²SCAN+rVV10 potentials and edges of a bulk crystal in our DFT code (2 atoms): 7 s on 16 vCPUs (AMD EPYC).", "HSE06 band edges of a bulk crystal in our DFT code (2 atoms): 9 s on 16 vCPUs (AMD EPYC).", "r²SCAN+rVV10 potentials and edges of a bulk crystal in our DFT code (4 atoms): 6 s on 16 vCPUs (AMD EPYC).", "HSE06 band edges of a bulk crystal in our DFT code (4 atoms): 8 s on 16 vCPUs (AMD EPYC).", "r²SCAN+rVV10 relaxation of a slab in our DFT code, 2 runs (180 to 252 atoms): 1,051 to 13,092 s each on 16 vCPUs (Intel Xeon).", "r²SCAN+rVV10 single point of a slab in our DFT code, 2 runs (180 to 252 atoms): 437 to 4,568 s each on 16 vCPUs (Intel Xeon).", "r²SCAN+rVV10 relaxation of a slab in our DFT code (72 atoms): 104 s on 16 vCPUs (Intel Xeon).", "r²SCAN+rVV10 single point of a slab in our DFT code (72 atoms): 80 s on 16 vCPUs (Intel Xeon)."]}